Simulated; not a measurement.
{"material": "amorphous Sb₁₉Ge₁₅Te₆₆", "family": "chalcogenide glasses", "design": {"Ge": 15, "As": 0, "Sb": 19, "Si": 0, "Ga": 0, "chalcogens": {"Te": 100}}, "nominal_atomic_percent": {"Sb": 19, "Ge": 15, "Te": 66.0}, "method": "One small cell of this glass, which a learned potential quenched from the melt. r²SCAN-D3 in the DFT code relaxed the atoms without spin, in a cell whose volume the potential had set, and HSE06 was run on the result. A gap lies between a cell's highest filled and lowest empty levels at Γ. The gap without tail states leaves about four orbitals per hundred atoms out of each band. The formation energy is from the elements' crystals, with no correction. The quench is many orders of magnitude faster than any real melt's, and the glass has no hydrogen or pores, so a deposited film may be denser or lighter. This composition may crystallise or unmix when it is really melted. In tests r²SCAN-D3 lowered the potential's resting cells by 20 to 75 meV/atom, so the potential's structures are approximate.", "check_against_measurements": "None of these values has been checked against measurements.", "atoms_in_the_cell": {"Ge": 12, "Sb": 16, "Te": 54}, "shows_crystalline_order": false, "formation_energy_ev_per_atom": 0.028, "r2scan_gap_ev": 0.359, "r2scan_gap_without_tail_states_ev": 0.812, "hse06_gap_ev": 0.524, "hse06_gap_without_tail_states_ev": 1.095, "relaxation": {"converged": true, "steps": 17, "energy_change_ev": -2.742, "largest_force_left_ev_per_angstrom": 0.053}, "structure_from_the_learned_potential": {"cubic_cell_side_angstrom": 14.106, "positions_angstrom": {"Ge": [[9.302, 9.073, 6.533], [12.88, 12.691, 4.378], [9.636, 13.137, 7.275], [0.459, 3.119, 3.338], [10.344, 7.934, 2.708], [2.598, 5.787, 13.877], [6.616, 8.059, 3.045], [12.015, 6.719, 4.267], [0.885, 9.93, 10.082], [4.247, 12.308, 13.513], [1.703, 13.079, 10.345], [0.004, 5.205, 4.699]], "Sb": [[6.799, 1.121, 5.666], [11.371, 3.508, 7.38], [6.401, 9.131, 13.188], [6.26, 11.877, 2.438], [12.2, 12.528, 13.382], [8.563, 4.627, 4.742], [8.344, 6.883, 9.608], [2.57, 11.137, 3.951], [12.807, 6.928, 12.74], [14.049, 9.343, 1.949], [7.716, 13.341, 12.637], [1.78, 5.817, 9.624], [2.555, 8.449, 6.646], [4.488, 4.505, 3.539], [2.259, 0.234, 6.313], [10.451, 1.217, 10.937]], "Te": [[0.153, 12.332, 2.04], [0.116, 4.26, 7.186], [5.639, 11.302, 11.46], [11.517, 9.242, 0.673], [9.232, 1.45, 14.013], [10.876, 10.844, 7.623], [8.053, 3.194, 7.195], [10.978, 4.24, 1.692], [13.151, 2.608, 1.18], [0.013, 7.905, 8.604], [3.876, 2.361, 9.217], [6.32, 6.515, 5.264], [3.062, 11.087, 9.137], [6.088, 5.608, 10.789], [1.247, 1.35, 9.21], [13.566, 4.403, 11.38], [8.42, 6.461, 1.722], [8.914, 8.652, 11.731], [0.688, 11.766, 6.219], [7.323, 1.109, 10.199], [2.226, 3.586, 12.473], [1.133, 9.364, 12.655], [13.006, 0.927, 12.259], [4.116, 10.347, 1.222], [10.559, 6.684, 6.532], [11.692, 8.298, 10.415], [10.099, 12.329, 11.318], [0.436, 6.213, 1.217], [10.366, 5.38, 13.158], [13.969, 1.152, 5.056], [4.94, 2.505, 12.96], [7.409, 3.85, 12.603], [10.599, 13.602, 1.378], [4.714, 10.033, 5.531], [7.191, 13.158, 8.358], [8.156, 10.858, 0.523], [7.136, 8.916, 8.005], [5.575, 0.067, 0.802], [10.716, 4.318, 10.265], [2.193, 6.689, 4.361], [8.836, 9.753, 4.017], [2.016, 13.482, 12.92], [13.414, 11.993, 10.008], [9.156, 13.763, 4.796], [11.147, 2.984, 4.473], [13.088, 9.109, 4.611], [3.719, 13.685, 3.917], [11.585, 0.685, 8.235], [3.967, 2.805, 6.469], [4.093, 6.637, 8.113], [6.93, 2.742, 3.167], [4.86, 6.02, 1.108], [2.754, 2.634, 2.201], [3.094, 7.544, 11.869]]}}, "structure_relaxed_by_dft": {"cubic_cell_side_angstrom": 14.106, "positions_angstrom": {"Ge": [[9.373, 9.148, 6.589], [12.898, 12.866, 4.539], [9.307, 13.196, 6.985], [0.593, 3.173, 3.528], [10.387, 8.03, 2.718], [2.607, 5.742, 14.051], [6.801, 8.307, 3.172], [12.019, 6.706, 4.217], [1.018, 10.187, 9.944], [4.029, 11.828, 13.349], [1.585, 13.347, 10.392], [0.182, 5.443, 4.721]], "Sb": [[6.682, 1.355, 5.504], [10.694, 3.506, 7.419], [6.542, 8.791, 13.24], [6.027, 11.183, 2.367], [12.237, 12.429, 13.144], [8.46, 4.971, 4.447], [8.346, 6.62, 9.574], [2.511, 11.186, 4.169], [13.145, 6.796, 12.744], [0.016, 9.524, 1.943], [7.58, 12.972, 12.583], [1.742, 5.643, 9.407], [2.721, 8.361, 6.654], [4.479, 4.717, 3.637], [2.376, 0.275, 6.448], [10.268, 1.124, 11.015]], "Te": [[14.095, 12.458, 2.106], [0.076, 4.615, 7.259], [5.398, 10.655, 11.369], [11.631, 9.199, 0.625], [9.022, 0.906, 13.989], [10.911, 11.138, 7.337], [7.862, 3.593, 7.078], [11.173, 3.368, 1.32], [13.757, 2.418, 1.197], [0.021, 8.104, 8.636], [3.498, 2.995, 9.222], [6.291, 6.73, 5.231], [3.099, 11.667, 9.055], [5.943, 5.482, 10.645], [1.091, 1.595, 9.324], [14.002, 4.388, 11.535], [8.36, 6.592, 1.685], [9.057, 8.079, 11.864], [0.664, 11.801, 6.253], [7.201, 1.016, 10.312], [2.697, 3.499, 12.586], [1.313, 9.633, 12.525], [12.945, 0.918, 12.244], [3.95, 9.832, 1.005], [10.778, 6.899, 6.634], [11.857, 8.223, 10.31], [10.023, 12.111, 11.27], [0.411, 6.148, 1.291], [10.673, 5.424, 13.488], [14.014, 1.262, 5.307], [5.157, 2.474, 13.654], [7.322, 3.644, 12.33], [10.847, 13.392, 1.311], [4.683, 10.133, 5.727], [6.968, 13.245, 8.176], [8.203, 10.661, 0.499], [7.318, 9.026, 8.156], [5.377, 13.535, 0.795], [10.461, 4.143, 10.485], [2.368, 6.98, 4.181], [8.878, 9.945, 4.145], [2.056, 13.535, 12.936], [13.381, 12.136, 10.036], [8.88, 13.919, 4.535], [11.286, 3.435, 4.44], [13.106, 9.17, 4.558], [3.738, 13.732, 4.057], [11.136, 0.673, 8.053], [3.726, 2.93, 6.344], [4.259, 6.562, 8.072], [6.95, 2.951, 3.036], [4.91, 6.053, 1.141], [2.906, 2.636, 2.363], [3.064, 7.511, 12.088]]}}, "run_times": ["a learned potential's quench at 0.5 K/ps in LAMMPS, 4 melts to a run, 4 runs (400 atoms): 5,245 to 5,357 s each on 4 vCPUs (AMD EPYC).", "a learned potential's quench of 6 small cells in LAMMPS (82 atoms): 234 s on 4 vCPUs (AMD EPYC).", "r²SCAN-D3 relaxation, 6 runs (77 to 82 atoms): 87 to 337 s each on 16 vCPUs (AMD EPYC, Intel Xeon).", "r²SCAN-D3 single point, 6 runs (77 to 82 atoms): 9 to 18 s each on 16 vCPUs (AMD EPYC, Intel Xeon).", "HSE06 single point, 6 runs (77 to 82 atoms): 30 to 73 s each on 16 vCPUs (AMD EPYC, Intel Xeon)."]}